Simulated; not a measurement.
{"property": "local vibrational modes of a defect", "host": "quartz-type GeO₂", "formula": "GeO2", "defect": "a vacancy of O paired with an interstitial H", "symbol": "v_O–H_i", "charge": "-1", "space_group_of_the_host": "P3_121", "series": ["Local modes of an interstitial H paired with another defect, in quartz-type GeO₂", "Local modes of v_O–H_i in quartz-type GeO₂, by charge", "Local modes of v_O–H_i(-1) across hosts"], "method": "Every value is calculated by DFT, and not measured, in the plane-wave PAW program VASP 6.6.1, and is in the meta-GGA r²SCAN unless it's under another method's name. The cell has 72 sites, on the lattice of r²SCAN in our DFT code, with one mean-value k-point, a cutoff of 500 eV and the PAW files Ge_d, H_GW and O_GW_new. Its charge has a uniform background, and its forces no correction for that. Each run began with a rough one in PBEsol, from neutral atoms, whose mismatch in charge can set off a BRMIX warning there. The form and spin that it starts from were the lowest at this charge in HSE06, in a search of many sites, shapes and spins in our DFT code, on an earlier build, in which this charge is stable for some Fermi levels. That leaves out states whose carrier spreads into the host's bands. Such a search misses a lower form in about 4% of cases. r²SCAN relaxed that start, and moved the light atom (H#1) by ±0.02 Å along three axes. The other force constants began as the perfect supercell's in r²SCAN, with guessed springs for new bonds. Those that a local mode needs were then calculated, by further moves along it, until at least 95% of it lay along calculated moves. That analysis is by our own code. To compare methods, the screened hybrid HSE06 and the GGAs PBEsol and RPBE were each set to relax the defect in that cell, and to move it there along the highest of those modes, up to three (only the highest of a degenerate set), allowing for a small change in their shape. All keep that one lattice. Each method's own would change its values. A stretch's anharmonic levels solve Schrödinger's equation on r²SCAN's curve along that mode alone. That leaves out its coupling to bends, rotation and the neighbours' own motion, which matters most for H between two atoms or in a strong hydrogen bond. There is no dispersion term, spin–orbit coupling, temperature or zero-point expansion of the lattice.", "lab_check": "For modes of H, r²SCAN passed a check against 43 measured lines, mostly stretches, in Si, Ge, III–V and II–VI compounds and oxides. Taking the anharmonic fundamental where one is given, it was 3.3% off on average and 12% at worst, and its changes between defects in one host were 15% off, with the right sign in all 61 that were over 3%. Ten of those stretches have only a harmonic value, which was 5% too high on average. With the same anharmonic shifts, HSE06 was about 4% off (mostly too high), PBEsol 6% (mostly too low) and RPBE 3%. Over both H and heavier atoms, 45 isotope shifts were 4.6% off. Most of the measured lines were read in abstracts, reviews and tables, and no mode in a gap of the host's bands was among them.", "known_error": "In 95 defects in oxides, nitrides and other crystals with wide gaps, a cell of about twice this size changed local modes by 0.5% on average and 2.6% at most, but for one that relaxed otherwise. A 2×2×2 k-mesh changed those of about 120 defects by 0.2% on average and 3% at most. Harder PAW files at 950 eV changed 115 defects' modes by 0.5% on average and 7% at most. Moving every atom changed three defects' by at most 0.2%. A mode near a band's edge can count as local in one cell and not in another, and one can be missed if it's weakly localised, above all in a gap, or if it lies mostly on a displaced neighbour. Under 1,000 cm⁻¹ HSE06's values, which come from its forces, are now and then rough. ", "definitions": "A local mode here lies outside the perfect crystal's phonon bands (over 1% above their top, or in a gap and 2.5% clear of them), and has at least 30% of its kinetic energy on the light atoms and their neighbours. The defect's other atoms may have modes of their own, which are given apart, and only where they were calculated and lie over 2% above the bands. The point group is that of the atoms within about 3 Å of the defect, to 0.05 Å. Modes that it makes degenerate are given as one, at their mean, since the cell's shape and its k-points can split them, and can lower the point group too. Wavenumbers are harmonic unless they're called anharmonic, and are for each element's commonest isotope. Whether a mode shows in infrared absorption or Raman scattering isn't calculated. A light atom's force constants and own wavenumbers are with every other atom held, along its three principal axes, and aren't lines of a spectrum. Its quartiles are those of the wavenumbers among which its kinetic energy along that axis is shared once all atoms move. Inside the host's bands these are rough, since they rest mostly on the perfect crystal's force constants, and are no sharp lines. A small v is a vacancy.", "notes": ["The perfect host's force constants were calculated with the PAW file Ge_d_GW in place of Ge_d.", "In the search r²SCAN preferred a somewhat different structure, so in r²SCAN this one may be metastable."], "structure_in_r²SCAN": {"shape": "One O lies between the sites, with 1 H at 0.97 Å, 2 Ge at 2.02 to 2.03 Å and 2 O at 2.53 Å. One H lies between the sites, with 1 O at 0.97 Å. A 2-fold site of O is empty, 1.68 Å from the O and 2.27 Å from the H. A 2-fold site of O is empty, 1.67 Å from the O and 2.26 Å from the H. The two empty sites are 3.02 Å apart. Those two atoms are 0.97 Å apart. Of the host's other atoms, these have drawn together: Ge–Ge from 3.16 to 2.51 Å and Ge–Ge from 3.16 to 2.51 Å.", "point_group": "C2", "atoms_Å": {"H#1": "0.000 0.000 0.000", "O#2": "0.484 0.839 0.005", "O#3": "-1.917 0.410 0.666", "Ge#4": "-0.892 1.854 1.085", "O#5": "1.328 -1.455 -0.649"}, "largest_force_left_eV/Å": 0.006}, "electrons_in_r²SCAN": {"net_spin_μB": 0, "least_gap_within_one_spin_at_the_k_point_eV": 3.44, "energies_of_other_net_spins_above_it_unrelaxed_eV": {"2 μB": 3.5}}, "top_of_the_host's_phonon_bands_in_r²SCAN": "985 cm⁻¹, from the force constants of a perfect cell of 126 sites. Those lack the long-range field of the longest longitudinal optical waves, which may lie higher, or in a gap. Without that field a gap among the optical bands can also close, and a mode in it then isn't listed.", "local_modes": [{"r²SCAN_wavenumber_cm⁻¹": 3681, "degeneracy": 1, "lies": "274% above the host's phonon bands", "motion": "It mainly stretches O#2–H#1.", "shares_of_its_kinetic_energy": {"H#1": 0.94, "O#2": 0.06}, "moves_for_a_longest_of_1": {"H#1": "-0.50 -0.87 0.00", "O#2": "0.03 0.05 0.00"}, "changes_of_bonds_with_those_moves": {"H#1–O#2": 1.06}, "direction_of_H#1's_move": "90° from the c axis", "isotopes_in_r²SCAN": [{"change": "D in place of H at H#1", "wavenumber_cm⁻¹": 2677, "shift_cm⁻¹": -1004.3, "ratio_of_H's_to_D's": 1.375}, {"change": "¹⁸O in place of ¹⁶O at O#2", "wavenumber_cm⁻¹": 3669, "shift_cm⁻¹": -11.6}], "anharmonic_in_r²SCAN": {"fundamental_cm⁻¹": 3518, "change_from_the_harmonic_%": -4.4, "first_overtone_cm⁻¹": 6868, "fundamental_with_D_cm⁻¹": 2591, "ratio_of_H's_to_D's": 1.358, "change_in_O#2–H#1_in_Å_and_energy_in_eV": ["-0.250 2.927", "-0.125 0.504", "0.000 0.000", "0.125 0.280", "0.250 0.866", "0.375 1.533"]}, "by_method_cm⁻¹": {"r²SCAN": 3681, "HSE06": 3762, "PBEsol": 3518, "RPBE": 3596}, "methods'_range_as_%_of_their_mean": 6.7}, {"r²SCAN_wavenumber_cm⁻¹": 1090, "degeneracy": 1, "lies": "11% above the host's phonon bands", "motion": "H#1 moves across its bond to O#2: a bend, or wag.", "shares_of_its_kinetic_energy": {"H#1": 0.93, "O#2": 0.03}, "moves_for_a_longest_of_1": {"H#1": "-0.75 0.43 0.51"}, "direction_of_H#1's_move": "59° from the c axis", "isotopes_in_r²SCAN": [{"change": "D in place of H at H#1", "wavenumber_cm⁻¹": 780, "shift_cm⁻¹": -310.4, "ratio_of_H's_to_D's": 1.398}, {"change": "¹⁸O in place of ¹⁶O at O#2", "wavenumber_cm⁻¹": 1089, "shift_cm⁻¹": -1.8}], "by_method_cm⁻¹": {"r²SCAN": 1090, "HSE06": 1096, "PBEsol": 1022, "RPBE": 1045}, "methods'_range_as_%_of_their_mean": 7.0}, {"r²SCAN_wavenumber_cm⁻¹": 413, "degeneracy": 1, "lies": "in the gap between the host's phonon bands, from 330 to 444 cm⁻¹", "motion": "It's mostly a motion of other atoms, with under a tenth of its kinetic energy on H#1.", "shares_of_its_kinetic_energy": {"O#2": 0.31, "O#3": 0.18, "O#5": 0.13, "Ge#4": 0.06}, "moves_for_a_longest_of_1": {"H#1": "0.62 0.76 0.04", "O#2": "0.59 0.81 -0.04", "O#3": "-0.53 0.54 0.09", "Ge#4": "-0.01 -0.19 -0.09", "O#5": "0.59 -0.23 -0.15"}, "by_method_cm⁻¹": {"r²SCAN": 413, "HSE06": 420, "PBEsol": 395, "RPBE": 394}, "methods'_range_as_%_of_their_mean": 6.5}, {"r²SCAN_wavenumber_cm⁻¹": 399, "degeneracy": 1, "lies": "in the gap between the host's phonon bands, from 330 to 444 cm⁻¹", "shares_of_its_kinetic_energy": {"O#2": 0.31, "H#1": 0.31, "O#5": 0.08, "O#3": 0.05}, "moves_for_a_longest_of_1": {"H#1": "-0.57 0.36 -0.74", "O#2": "-0.16 0.12 0.16", "O#3": "0.01 -0.10 0.03", "O#5": "0.12 0.03 0.02"}, "direction_of_H#1's_move": "42° from the c axis", "isotopes_in_r²SCAN": [{"change": "D in place of H at H#1", "no_value": "It then mixes with other modes, or no longer counts as local."}, {"change": "¹⁸O in place of ¹⁶O at O#2", "wavenumber_cm⁻¹": 391, "shift_cm⁻¹": -7.9}]}], "light_atoms_in_r²SCAN": [{"atom": "H#1", "neighbours_Å": {"O#2": 0.968}, "nearest_N_O_or_F_that_it_faces": "O#3, at 2.07 Å from it and 2.53 Å from O#2, with an angle of 107° at the H", "principal_axes": [{"axis": "-0.50 -0.87 -0.01", "force_constant_eV/Å²": 47.4, "own_wavenumber_cm⁻¹": 3576, "quartiles_cm⁻¹": [3680, 3680, 3680]}, {"axis": "-0.74 0.43 0.51", "force_constant_eV/Å²": 4.2, "own_wavenumber_cm⁻¹": 1065, "quartiles_cm⁻¹": [1090, 1090, 1090]}, {"axis": "0.44 -0.26 0.86", "force_constant_eV/Å²": 0.6, "own_wavenumber_cm⁻¹": 401, "quartiles_cm⁻¹": [320, 400, 430]}], "harmonic_zero_point_energy_saved_by_D_meV": 89}], "bonds_by_method_Å": {"H#1–O#2": {"r²SCAN": 0.968, "HSE06": 0.964, "PBEsol": 0.983, "RPBE": 0.975}, "H#1···O#3": {"r²SCAN": 2.07, "HSE06": 2.058, "PBEsol": 2.057, "RPBE": 2.078}}, "host_crystal": {"primitive_cell_Å": ["4.9873 0.0000 0.0000", "-2.4936 4.3191 0.0000", "0.0000 0.0000 5.6746"], "supercell_matrices": {"72 sites": [[-1, -2, -1], [1, 2, -1], [2, 0, 1]]}}, "run_times": ["r²SCAN relaxation, force constants and local modes, in VASP, in the small cell (72 atoms): 9,134 s on 16 vCPUs (Intel Xeon).", "HSE06 relaxation and displacements, in VASP, in the small cell (72 atoms): 9,478 s on 32 vCPUs (AMD EPYC).", "PBEsol relaxation and displacements, in VASP, in the small cell (72 atoms): 1,010 s on 16 vCPUs (Intel Xeon).", "RPBE relaxation and displacements, in VASP, in the small cell (72 atoms): 1,671 s on 16 vCPUs (AMD EPYC).", "r²SCAN single point at another spin, in VASP, in the small cell (72 atoms): 180 s on 16 vCPUs (AMD EPYC)."]}